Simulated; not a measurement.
{"formula": "La4Ir4Ge3", "space_group": "C2/c", "property": "Bader charges", "method": {"name": "r²SCAN, with Bader's analysis of the density", "program": "our DFT code", "known_error": "In our tests on over 100 crystals, our DFT code's and VASP's mean charges of an element differed by 0.01 e in the median, and by about 0.3 e at most, in perchlorates, where our DFT code's match a calculation with all the electrons."}, "notes": ["Sites are numbered by element in the order of the structure's list, and are given only where an element's atoms differ by 0.05 e or more.", "A Bader charge is not an oxidation state: in a salt it's usually smaller, and in an alloy it also counts how the atoms share the space.", "Our own script averages the atoms' charges, and gives any maximum of the density on a bond between two like atoms of a non-metal or metalloid to those atoms.", "Electrons between the atoms, as in an electride, count as an atom's unless the density has a maximum there.", "The values leave out spin–orbit coupling."], "structure": {"cell": {"a": 21.131, "b": 5.978, "c": 8.144, "beta": 111.58}, "sites": [["La", "8f", 0.0687, 0.1472, 0.1747], ["La", "8f", 0.1712, 0.3924, 0.9088], ["Ir", "8f", 0.0596, 0.3543, 0.5248], ["Ir", "8f", 0.2165, 0.1441, 0.3246], ["Ge", "4e", 0, 0.6113, 0.25], ["Ge", "8f", 0.1751, 0.1267, 0.5773]], "relaxed_in": "r²SCAN", "starting_structure": "a guess, made by putting other elements into another crystal's structure, and relaxing or resizing it with learned potentials"}, "values": {"mean_charges_e": {"La": 1.46, "Ir": -1.32, "Ge": -0.19}, "charges_of_unlike_sites_e": {"La1": 1.41, "La2": 1.52, "Ir1": -1.37, "Ir2": -1.27, "Ge1": -0.28, "Ge2": -0.14}, "mean_basin_volumes_Å3": {"La": 21.4, "Ir": 24.5, "Ge": 18.6}}, "ground_state": {"method": "r²SCAN", "program": "our DFT code", "energy_above_hull_meV_per_atom": 0, "magnetic_order": "none"}, "run_times": {"this_property": ["Our DFT code, r²SCAN single point with Bader charges (22 atoms, 200 k-points): 40 s on 16 vCPUs (AMD EPYC)."]}}